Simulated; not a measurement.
{"formula": "CaNbF6", "space_group": "P-1", "property": "orbital make-up of the electronic states", "method": {"name": "r²SCAN, with Löwdin's projections of the states", "program": "our DFT code", "known_error": "In our tests on 61 crystals, our DFT code and VASP agreed within 0.05 eV on a centre and 1 point on a share nine times in ten, but another choice of orbitals often changes a share by 10 to 60% of itself, and typically moves a centre by 0.1 eV, or by 0.3 for an early metal's d and 0.7 for a metal's p."}, "notes": ["Our DFT code projects the states on free atoms' orbitals, made orthogonal by Löwdin's method, and our own script averages over energy, so counts and shares are approximate.", "A shell's centre is the mean energy of the middle 80% of its filled states, over all its element's atoms, and its marks are the means around their 10% and 90% points. Its count includes its share of the bonds, so a formally empty shell has one too.", "What a shell has below the lowest energy that is counted, as in the 2s bands of N, O and F, is left out, so its count can be short.", "Energies are from the valence-band top, and states are counted down to −12 eV. A shell may have gaps between its marks, so its centre is a mean and needn't be a level. Weight in a distant band can pull a mark far out, and the centre too.", "The shares of the highest filled and the lowest empty state are means over any states that are degenerate with them. Those within 0.3 eV can differ, since a flatter band nearby can outweigh that state.", "The rest of the states lies in shells that aren't named, such as most elements' outer s, or in no orbital, as between the atoms. Most metals' empty p shells aren't projected on, so their neighbours' counts and shares take in part of that weight.", "The empty d shell of Ca is projected on for the shares, and not for the counts.", "The d shell of Ca is wide enough to take in part of the neighbours' states, so its weight in the filled states can be too high.", "The remaining notes are on the crystal's structure and ground state.", "The crystal's structure is within 0.1 Å of space group C2/m.", "r²SCAN can choose the wrong magnetic order, or give one to a crystal that really has none."], "caution": "The crystal's structure or ground state is in some doubt; see the notes after the results.", "values": {"filled_shells": {"Nb 4d": {"electrons_per_atom": 2.5, "centre_eV": -5.8, "lower_mark_eV": -8.5, "upper_mark_eV": 0.0}, "F 2p": {"electrons_per_atom": 5.6, "centre_eV": -6.64, "lower_mark_eV": -8.1, "upper_mark_eV": -5.7}}, "shares_within_0.3_eV_of_the_valence_band_top_percent": {"Nb 4d": 74, "F 2p": 19, "Ca 3d": 1, "the rest": 5}, "shares_within_0.3_eV_of_the_conduction_band_bottom_percent": {"Nb 4d": 76, "F 2p": 17, "Ca 3d": 2, "the rest": 5}, "shares_of_the_highest_filled_state_percent": {"Nb 4d": 75, "F 2p": 20, "Ca 3d": 1, "the rest": 4}, "shares_of_the_lowest_empty_state_percent": {"Nb 4d": 75, "F 2p": 14, "Ca 3d": 6, "the rest": 4}, "other_spins_edge_below_the_valence_band_top_eV": 5.5, "other_spins_edge_above_the_conduction_band_bottom_eV": 0.45, "top_and_bottom_have_opposite_spins": false}, "structure": {"cell": {"a": 5.858, "b": 5.866, "c": 5.868, "alpha": 62.59, "beta": 62.58, "gamma": 62.62}, "sites": [["Ca", "1a", 0, 0, 0], ["Nb", "1h", 0.5, 0.5, 0.5], ["F", "2i", 0.2578, 0.7441, 0.2747], ["F", "2i", 0.2614, 0.2718, 0.7525], ["F", "2i", 0.2731, 0.7369, 0.7321]], "relaxed_in": "r²SCAN", "starting_structure": "a guess, made by putting other elements into another crystal's structure, and relaxing or resizing it with learned potentials"}, "ground_state": {"method": "r²SCAN", "program": "our DFT code", "energy_above_hull_meV_per_atom": 28, "magnetic_order": "ferromagnetic", "kind_of_order_is_decided_in_this_method": false}, "notes_on_the_results": {"notes": ["The remaining notes are on the crystal's structure and ground state.", "The crystal's relaxation began in space group R-3 with 8 atoms in the primitive cell, and didn't keep that symmetry.", "The magnetic order is undecided, since the lowest states are too close to rank with confidence.", "The gap depends on the order: in r²SCAN and on the same k-points, another state, with opposed spins and no net moment, has a gap that is 0.05 eV wider.", "Without a U, the gap in r²SCAN of a compound with moments on an open d shell can be several times too narrow."]}, "run_times": {"this_property": ["Our DFT code, r²SCAN single point with density of states, 2 runs (16 atoms, 100 k-points, 630-point k-mesh for the density of states, spin-polarised): 91 to 99 s each on 16 vCPUs (AMD EPYC).", "Of these, the runs added for the analysis of the shells (methods run: r²SCAN) used 26 vCPU-minutes.", "Of these, the runs added for the analysis of the band edges (methods run: r²SCAN) used 24 vCPU-minutes.", "A calculation may also rest on runs that weren't added for it."]}}